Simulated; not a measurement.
{"series": "Adsorption of the methylsilanes on Si(111), with one H on each top Si atom", "what_changes": "the number of methyl groups", "about": "These values are gathered from the members' own records, and the series may have further members that aren't given here. A pair of members is compared in the methods that have both. The methods disagree on it if two put it in opposite orders, each by more than any stated margin, and it's otherwise too close to tell if one is within that margin. Signs are counted likewise. A percentage is null where the mean size is within the margin. Agreement between methods doesn't show that they're right.", "quantities": [{"quantity": "adsorption energy, in eV", "methods_and_checks": ["Plane-wave PAW DFT, with one adsorbate in a periodic slab's cell. A learned potential proposed the poses, r²SCAN+rVV10 relaxed the best, and the other functionals took its lowest structure, which they relaxed again on metals and left as it was elsewhere, so another form may be lower in them. Each value is for the lowest structure found in which the adsorbate stays whole, counted from the clean slab and the free adsorbate, and is negative for binding. A member that reacted in every start, or in effect in its lowest structure, is missing. Reactions weren't searched for and no barrier was calculated, so a member with no remark on a lower product may be only metastable too. Members can also differ in their cell, as each one's coverage shows, and unlike surfaces in their slab's thickness and in how fully they're ended."], "members": [{"member": "SiH4", "note": "0.9 per nm²; no bond to the surface; its class is unchecked against measurements", "r²SCAN+rVV10": -0.12, "rev-vdW-DF2": -0.14, "RPBE-D3": -0.14, "HSE06-D3": -0.21, "ωB97M-V": -0.17}, {"member": "SiHMe3", "note": "0.9 per nm²; no bond to the surface; its class is unchecked against measurements", "r²SCAN+rVV10": -0.25, "rev-vdW-DF2": -0.27, "RPBE-D3": -0.28, "HSE06-D3": -0.36, "ωB97M-V": -0.32}, {"member": "SiMe4", "note": "0.9 per nm²; no bond to the surface; its class is unchecked against measurements", "r²SCAN+rVV10": -0.26, "rev-vdW-DF2": -0.28, "RPBE-D3": -0.29, "HSE06-D3": -0.38, "ωB97M-V": -0.34}], "agreement": {"margin": 0.05, "all methods": {"on_each_member's_sign": {"agree": 3, "disagree": 0}, "on_each_pair's_order": {"agree": 2, "disagree": 0, "too_close_to_tell": 1}}, "rev-vdW-DF2 against r²SCAN+rVV10": {"on_each_member's_sign": {"agree": 3, "disagree": 0}, "on_each_pair's_order": {"agree": 2, "disagree": 0, "too_close_to_tell": 1}, "mean_difference": -0.02, "mean_absolute_difference_as_percent_of_the_mean_size": 9.5, "mean_absolute_difference_in_changes_between_members_as_percent_of_their_mean_size": 0.0}, "RPBE-D3 against r²SCAN+rVV10": {"on_each_member's_sign": {"agree": 3, "disagree": 0}, "on_each_pair's_order": {"agree": 2, "disagree": 0, "too_close_to_tell": 1}, "mean_difference": -0.0267, "mean_absolute_difference_as_percent_of_the_mean_size": 12.7, "mean_absolute_difference_in_changes_between_members_as_percent_of_their_mean_size": 7.1}, "HSE06-D3 against r²SCAN+rVV10": {"on_each_member's_sign": {"agree": 3, "disagree": 0}, "on_each_pair's_order": {"agree": 2, "disagree": 0, "too_close_to_tell": 1}, "mean_difference": -0.107, "mean_absolute_difference_as_percent_of_the_mean_size": 50.8, "mean_absolute_difference_in_changes_between_members_as_percent_of_their_mean_size": 21.4}, "ωB97M-V against r²SCAN+rVV10": {"on_each_member's_sign": {"agree": 3, "disagree": 0}, "on_each_pair's_order": {"agree": 2, "disagree": 0, "too_close_to_tell": 1}, "mean_difference": -0.0667, "mean_absolute_difference_as_percent_of_the_mean_size": 31.7, "mean_absolute_difference_in_changes_between_members_as_percent_of_their_mean_size": 21.4}}}]}